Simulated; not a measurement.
{"title": "Bi dissolved in ordered TiAlN₂", "series": ["Bi in conducting nitrides, on a metal's site", "Bi in conducting nitrides, on a non-metal's site", "Guests in ordered TiAlN₂, on the Al site", "Guests in ordered TiAlN₂, on the N site", "Guests in ordered TiAlN₂, on the Ti site"], "method": "Plane-wave PAW DFT in our DFT code, in a neutral periodic cell of the ideal crystal, of fixed size, at 0 K, with no zero-point energy or spin–orbit coupling. The learned potential PET-OMat-S 1.0 proposed starting structures, and gives none of the values. r²SCAN relaxed them with quicker settings: a 2×2×2 k-mesh, a smearing of 0.2 eV, coarser grids, larger cores for a host's late metals, and plane waves that fade out around 390 eV. r²SCAN's energies are single points at those structures, on a 6×6×6 mesh (interpolated from a coarser one) with that cutoff at 510 eV and a search for lower electronic and magnetic states, and are extrapolated from a smearing of 0.1 eV to none. PBEsol, RPBE and optB86b-vdW gave single points on the coarse mesh, with spin only where r²SCAN has moments and with those structures stretched to each one's own lattice, and take r²SCAN's correction for the mesh.", "definitions": "A solution energy is that of putting one guest atom in the crystal, and is positive where that costs energy. The guest comes from rhombohedral Bi. A removed host atom joins its own pure element (hexagonal close-packed Ti; face-centred cubic Al; N₂ gas), so energies for different sites aren't for one equilibrium. A relaxation volume is by how much the defect would swell the crystal at a fixed shape (which the bulk modulus also assumes), from the cell's pressure. The strain energy is roughly what that swelling would take off the solution energy, and hasn't been taken off.", "known_errors": "These solution energies haven't been checked against measurements. In tests, a final mesh 1.6 times as dense moved 9 solution energies by 0.03 eV on average (0.9% of their size, and 0.06 eV at most). Cells of twice the size moved 15 solution energies by 0.05 eV on average (1.4% of their size, and 0.19 eV at most). VASP in our DFT code's place moved 9 solution energies by 0.01 eV on average (0.3% of their size, and 0.03 eV at most).", "host": {"name": "ordered TiAlN₂", "structure": "rock salt with its two metals in the γ-LiFeO₂ order, as a model of the random alloy", "space_group": "I4_1/amd (141)", "r²SCAN lattice constants, Å": [4.155, 4.155, 8.316], "r²SCAN bulk modulus, GPa": 278, "supercell": "128 sites, at least 11.75 Å from their images", "formation energy, eV per atom": {"r²SCAN": -1.56, "PBEsol": -1.51, "RPBE": -1.14, "optB86b-vdW": -1.54}, "r²SCAN mean Bader charges, e": {"Ti": 1.85, "Al": 2.54, "N": -2.19}}, "sites": {"on the Ti site": {"solution energy, eV": {"against pure Ti": {"r²SCAN": 10.27, "PBEsol": 9.7, "RPBE": 9.21, "optB86b-vdW": 9.66}}, "agreement": "r²SCAN, PBEsol, RPBE and optB86b-vdW put it from 9.21 to 10.27 eV, a spread of 10% of r²SCAN's value.", "in r²SCAN": {"guest's nearest atoms' distances, Å": {"N": [2.25, 2.25, 2.25, 2.25, 2.3, 2.3]}, "guest's Bader charge, e": 1.64, "guest's Bader volume, Å³": 13.5, "guest's moment, μB": 0.0, "relaxation volume, Å³": 16.2, "those distances in the perfect crystal, Å": {"N": [2.08, 2.08, 2.08, 2.08, 2.18, 2.18]}, "guest's distance from the site, Å": 0.0, "largest move of a host atom, Å": 0.17, "strain energy of the fixed cell, eV": 0.2, "atoms around the guest (x y z from it, Å)": "N 0.00 2.25 -0.11; N -2.25 0.00 0.11; N 2.25 0.00 0.11; N 0.00 -2.25 -0.11; N 0.00 0.00 2.30; N 0.00 0.00 -2.30; Al -2.12 0.00 2.11; Al 0.00 -2.12 -2.10; Al 0.00 2.12 -2.10; Al 2.12 0.00 2.10; Al -2.12 -2.12 0.00; Al -2.12 2.12 0.00; Al 2.12 -2.12 0.00; Al 2.12 2.12 0.00; Ti 0.00 -2.14 2.17; Ti 0.00 2.14 2.17; Ti -2.14 0.00 -2.17; Ti 2.14 0.00 -2.17"}}, "on the Al site": {"solution energy, eV": {"against pure Al": {"r²SCAN": 9.23, "PBEsol": 8.56, "RPBE": 8.22, "optB86b-vdW": 8.6}}, "agreement": "r²SCAN, PBEsol, RPBE and optB86b-vdW put it from 8.22 to 9.23 eV, a spread of 11% of r²SCAN's value.", "in r²SCAN": {"guest's nearest atoms' distances, Å": {"N": [2.23, 2.23, 2.29, 2.29, 2.3, 2.3]}, "guest's Bader charge, e": 1.61, "guest's Bader volume, Å³": 13.5, "guest's moment, μB": 0.0, "relaxation volume, Å³": 17.6, "those distances in the perfect crystal, Å": {"N": [1.98, 1.98, 2.08, 2.08, 2.08, 2.08]}, "guest's distance from the site, Å": 0.0, "largest move of a host atom, Å": 0.25, "strain energy of the fixed cell, eV": 0.23, "atoms around the guest (x y z from it, Å)": "N 0.00 0.00 -2.23; N 0.00 0.00 2.23; N -2.29 0.00 -0.12; N 0.00 2.29 0.12; N 2.29 0.00 -0.12; N 0.00 -2.29 0.12; Ti -2.13 2.13 0.00; Ti -2.12 -2.13 0.00; Ti 2.13 2.12 0.00; Ti 2.13 -2.13 0.00; Ti -2.12 0.00 2.14; Ti 2.12 0.00 2.14; Ti 0.00 2.12 -2.14; Al -2.14 0.00 -2.12; Ti 0.00 -2.12 -2.14; Al 2.14 0.00 -2.12; Al 0.00 2.14 2.12; Al 0.00 -2.14 2.12"}}, "on the N site": {"solution energy, eV": {"against pure N": {"r²SCAN": 14.96, "PBEsol": 14.17, "RPBE": 13.25, "optB86b-vdW": 14.21}}, "agreement": "r²SCAN, PBEsol, RPBE and optB86b-vdW put it from 13.25 to 14.96 eV, a spread of 11% of r²SCAN's value.", "in r²SCAN": {"guest's nearest atoms' distances, Å": {"Al": [2.33, 2.38, 2.41], "Ti": [2.41, 2.41, 2.46], "N": [2.9, 2.94, 2.98, 3.01, 3.01, 3.01, 3.01, 3.02]}, "guest's Bader charge, e": -1.46, "guest's Bader volume, Å³": 21.9, "guest's moment, μB": 0.0, "relaxation volume, Å³": 28.9, "those distances in the perfect crystal, Å": {"Al": [1.98, 2.08, 2.08], "Ti": [2.08, 2.08, 2.18]}, "guest's distance from the site, Å": 0.04, "largest move of a host atom, Å": 0.37, "strain energy of the fixed cell, eV": 0.63, "atoms around the guest (x y z from it, Å)": "Al 0.00 0.18 2.33; Al 0.00 -2.38 -0.11; Al 0.00 2.41 -0.10; Ti -2.40 0.04 -0.18; Ti 2.40 0.04 -0.18; Ti 0.00 0.06 -2.46; N 0.00 -2.17 1.92; N 0.00 2.20 1.95; N 0.00 -2.08 -2.14; N 2.13 0.05 2.13; N -2.13 0.05 2.13; N 2.17 -2.08 -0.20; N -2.17 -2.08 -0.20; N 0.00 2.15 -2.13; N 2.16 2.15 -0.20; N -2.16 2.15 -0.20; N 2.10 0.04 -2.32; N -2.10 0.04 -2.31"}}}, "run_times": ["r²SCAN relaxation of the perfect supercell, in our DFT code (128 atoms): 61 s on 16 vCPUs (AMD EPYC).", "r²SCAN single points at the full cutoff, on the fine mesh with a search for lower electronic states, and on the coarse mesh, in our DFT code (128 atoms): 960 s on 16 vCPUs (AMD EPYC).", "single points in PBEsol, RPBE, optB86b-vdW, in our DFT code (128 atoms): 77 s on 8 vCPUs (AMD EPYC).", "relaxations of a reference crystal or molecule in each functional, in our DFT code, 10 runs (1 to 8 atoms): 6 to 107 s each on 8 vCPUs (AMD EPYC, Intel Xeon).", "a search for single sites' forms with the learned potential PET-OMat-S 1.0, which only proposes structures, 3 runs (128 atoms): 50 to 59 s each on 4 vCPUs (Intel Xeon).", "r²SCAN relaxations of one site, in our DFT code, 3 runs (128 atoms): 57 to 97 s each on 8 vCPUs (AMD EPYC 9755).", "r²SCAN single points at the full cutoff, on the fine mesh with a search for lower electronic states, and on the coarse mesh, in our DFT code, 3 runs (128 atoms): 35 to 59 s each on one H100.", "single points in PBEsol, RPBE, optB86b-vdW, in our DFT code, 3 runs (128 atoms): 12 to 24 s each on one H100."]}